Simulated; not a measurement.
{"formula": "Mg3Ir2Ga", "space_group": "Fd-3m", "property": "Bader charges", "method": {"name": "r²SCAN, with Bader's analysis of the density", "program": "our DFT code", "known_error": "In our tests on over 100 crystals, our DFT code's and VASP's mean charges of an element differed by 0.01 e in the median, and by about 0.3 e at most, in perchlorates, where our DFT code's match a calculation with all the electrons."}, "notes": ["A Bader charge is not an oxidation state: in a salt it's usually smaller, and in an alloy it also counts how the atoms share the space.", "Our own script averages the atoms' charges, and gives any maximum of the density on a bond between two like atoms of a non-metal or metalloid to those atoms.", "Electrons between the atoms, as in an electride, count as an atom's unless the density has a maximum there.", "The values leave out spin–orbit coupling."], "structure": {"origin_choice": 2, "cell": {"a": 11.727}, "sites": [["Mg", "48f", 0.4245, 0.125, 0.125], ["Ir", "32e", 0.2135, 0.2135, 0.2135], ["Ga", "16c", 0, 0, 0]], "relaxed_in": "r²SCAN", "starting_structure": "a guess, made by putting other elements into another crystal's structure, and relaxing or resizing it with learned potentials"}, "values": {"mean_charges_e": {"Mg": 1.53, "Ir": -2.51, "Ga": 0.43}, "mean_basin_volumes_Å3": {"Mg": 6.7, "Ir": 34.1, "Ga": 12.5}}, "ground_state": {"method": "r²SCAN", "program": "our DFT code", "energy_above_hull_meV_per_atom": 0, "magnetic_order": "none"}, "run_times": {"this_property": ["Our DFT code, r²SCAN single point with Bader charges (24 atoms, 6×6×6 k-mesh): 53 s on 4 vCPUs (Intel Xeon)."]}}